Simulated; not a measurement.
{"series": "Pairs of Mn on a site of Ga with a defect on a site of Ga in wurtzite GaN, at the charge -1", "what_changes": "the partner", "about": "These values are gathered from the members' own records, and the series may have further members that aren't given here. A pair of members is compared in the methods that have both. The methods disagree on it if two put it in opposite orders, each by more than any stated margin, and it's otherwise too close to tell if one is within that margin. Signs are counted likewise. A percentage is null where the mean size is within the margin. Agreement between methods doesn't show that they're right.", "quantities": [{"quantity": "the relaxation volume with the Fermi level tied to the valence band's edge, in Å³", "methods_and_checks": ["Plane-wave PAW DFT, from supercells' stresses, with each method on its own lattice. Against measurements, and as a share of their mean size, HSE06 missed the volumes of 12 dopants in Si, Ge, GaAs and diamond by 20% on average, the pressure shifts of 16 levels in Si, Ge, GaAs and InP by 19%, and the traceless dipoles of 6 defects in Si and diamond by 26%, with every clear sign right. Most of those levels' shifts are largely the band's own. No other host was checked, and so no oxide or nitride."], "members": [{"member": "B on a site of Ga", "HSE06": -9.2, "DD-r²SCAN": -8.5, "r²SCAN": -9.4}, {"member": "Be on a site of Ga", "HSE06": -5.5, "DD-r²SCAN": -5.0, "r²SCAN": -5.8}, {"member": "Ca on a site of Ga", "HSE06": 12.3, "DD-r²SCAN": 12.4, "r²SCAN": 11.9}, {"member": "Cd on a site of Ga", "HSE06": 9.7, "DD-r²SCAN": 9.9, "r²SCAN": 9.5}, {"member": "Li on a site of Ga", "HSE06": 0.6, "DD-r²SCAN": 0.8, "r²SCAN": 0.2}, {"member": "Mg on a site of Ga", "HSE06": 4.5, "DD-r²SCAN": 4.7, "r²SCAN": 4.1}, {"member": "Zn on a site of Ga", "HSE06": 3.4, "DD-r²SCAN": 3.5, "r²SCAN": 2.8}, {"member": "a vacancy of Ga", "HSE06": 2.6, "DD-r²SCAN": 2.6, "r²SCAN": 1.6}], "agreement": {"margin": 0.7, "all methods": {"on_each_member's_sign": {"agree": 7, "disagree": 0, "too_close_to_tell": 1}, "on_each_pair's_order": {"agree": 28, "disagree": 0}}, "DD-r²SCAN against HSE06": {"on_each_member's_sign": {"agree": 7, "disagree": 0, "too_close_to_tell": 1}, "on_each_pair's_order": {"agree": 28, "disagree": 0}, "mean_difference": 0.25, "mean_absolute_difference_as_percent_of_the_mean_size": 4.2, "mean_absolute_difference_in_changes_between_members_as_percent_of_their_mean_size": 3.0}, "r²SCAN against HSE06": {"on_each_member's_sign": {"agree": 7, "disagree": 0, "too_close_to_tell": 1}, "on_each_pair's_order": {"agree": 28, "disagree": 0}, "mean_difference": -0.438, "mean_absolute_difference_as_percent_of_the_mean_size": 7.3, "mean_absolute_difference_in_changes_between_members_as_percent_of_their_mean_size": 3.3}}}]}